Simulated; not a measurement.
{"property": "local vibrational modes of a defect", "host": "wurtzite AlN", "formula": "AlN", "defect": "Sc on a site of Al paired with Si on a site of Al", "symbol": "Sc_Al–Si_Al", "charge": "-1", "space_group_of_the_host": "P6_3mc", "series": ["Local modes of Si on a site of Al paired with another defect, in wurtzite AlN", "Local modes of Sc_Al–Si_Al in wurtzite AlN, by charge", "Local modes of Sc_Al–Si_Al(-1) across hosts"], "method": "Every value is calculated by DFT, and not measured, in the plane-wave PAW program VASP 6.6.1, and is in the meta-GGA r²SCAN unless it's under another method's name. The cell has 72 sites, on the lattice of r²SCAN in our DFT code, with one mean-value k-point, a cutoff of 500 eV and the PAW files Al, N_GW_new, Sc_sv_GW and Si. Its charge has a uniform background, and its forces no correction for that. Each run began with a rough one in PBEsol, from neutral atoms, whose mismatch in charge can set off a BRMIX warning there. The form and spin that it starts from were the lowest at this charge in HSE06, in a search of many sites, shapes and spins in our DFT code, on an earlier build, in which this charge is stable for some Fermi levels. That leaves out states whose carrier spreads into the host's bands. Such a search misses a lower form in about 4% of cases. r²SCAN relaxed that start, and moved the light atom (Si#1) by ±0.02 Å along three axes. The other force constants began as the perfect supercell's in r²SCAN, with guessed springs for new bonds. Those that a local mode needs were then calculated, by further moves along it, until at least 95% of it lay along calculated moves. That analysis is by our own code. To compare methods, the screened hybrid HSE06 and the GGAs PBEsol and RPBE were each set to relax the defect in that cell, and to move one light atom there along its stiffest axis. All keep that one lattice. Each method's own would change its values. There is no dispersion term, spin–orbit coupling, temperature or zero-point expansion of the lattice.", "lab_check": "For modes of heavier atoms, r²SCAN passed a check against 45 measured lines in semiconductors, with none in an oxide. It found no mode for one. Its harmonic values of the rest were 2.0% off on average and 9% at worst, and its changes between defects in one host were 8% off, with the right sign in 269 of the 270 that were over 3%. HSE06 was about 2% off, and PBEsol and RPBE 3 to 4% too low. Over both H and heavier atoms, 45 isotope shifts were 4.6% off. Most of the measured lines were read in abstracts, reviews and tables, and no mode in a gap of the host's bands was among them.", "known_error": "In 95 defects in oxides, nitrides and other crystals with wide gaps, a cell of about twice this size changed local modes by 0.5% on average and 2.6% at most, but for one that relaxed otherwise. A 2×2×2 k-mesh changed those of about 120 defects by 0.2% on average and 3% at most. Harder PAW files at 950 eV changed 115 defects' modes by 0.5% on average and 7% at most. Moving every atom changed three defects' by at most 0.2%. A mode near a band's edge can count as local in one cell and not in another, and one can be missed if it's weakly localised, above all in a gap, or if it lies mostly on a displaced neighbour. Under 1,000 cm⁻¹ HSE06's values, which come from its forces, are now and then rough. ", "definitions": "A local mode here lies outside the perfect crystal's phonon bands (over 1% above their top, or in a gap and 2.5% clear of them), and has at least 30% of its kinetic energy on the light atoms and their neighbours. The defect's other atoms may have modes of their own, which are given apart, and only where they were calculated and lie over 2% above the bands. The point group is that of the atoms within about 3 Å of the defect, to 0.05 Å. Modes that it makes degenerate are given as one, at their mean, since the cell's shape and its k-points can split them, and can lower the point group too. Wavenumbers are harmonic unless they're called anharmonic, and are for each element's commonest isotope. Whether a mode shows in infrared absorption or Raman scattering isn't calculated. A light atom's force constants and own wavenumbers are with every other atom held, along its three principal axes, and aren't lines of a spectrum. Its quartiles are those of the wavenumbers among which its kinetic energy along that axis is shared once all atoms move. Inside the host's bands these are rough, since they rest mostly on the perfect crystal's force constants, and are no sharp lines. A small v is a vacancy.", "notes": ["PBEsol has no values, as by our test it relaxed to another structure, or put the unpaired electrons elsewhere.", "RPBE has no values, as by our test it relaxed to another structure, or put the unpaired electrons elsewhere."], "structure_in_r²SCAN": {"shape": "One Si lies 0.51 Å from a 4-fold site of Al, with 3 N at 1.78 to 1.83 Å, 1 Al at 2.56 Å and 1 Sc at 2.59 Å. One Sc lies on a 4-fold site of Al, with 4 N at 2.04 to 2.15 Å and 1 Si at 2.59 Å. Those two atoms are 2.59 Å apart.", "point_group": "C1", "atoms_Å": {"Si#1": "0.000 0.000 0.000", "N#2": "-0.664 -1.418 -0.841", "N#3": "1.058 1.244 -0.786", "N#4": "-0.435 0.270 1.753", "Al#5": "2.553 0.183 -0.096", "Sc#6": "1.156 -2.309 -0.166"}, "largest_force_left_eV/Å": 0.009}, "electrons_in_r²SCAN": {"net_spin_μB": 0, "least_gap_within_one_spin_at_the_k_point_eV": 2.01, "energies_of_other_net_spins_above_it_unrelaxed_eV": {"2 μB": 1.61}}, "top_of_the_host's_phonon_bands_in_r²SCAN": "898 cm⁻¹, from the force constants of a perfect cell of 160 sites. Those lack the long-range field of the longest longitudinal optical waves, which may lie higher, or in a gap. Without that field a gap among the optical bands can also close, and a mode in it then isn't listed.", "local_modes": "In r²SCAN none was found about Si#1, whose motion is shared among the host's own modes, or only weakly localised.", "light_atoms_in_r²SCAN": [{"atom": "Si#1", "neighbours_Å": {"N#2": 1.777, "N#3": 1.812, "N#4": 1.826, "Al#5": 2.561, "Sc#6": 2.588}, "principal_axes": [{"axis": "0.34 0.88 0.33", "force_constant_eV/Å²": 31.1, "own_wavenumber_cm⁻¹": 550, "quartiles_cm⁻¹": [350, 510, 700]}, {"axis": "0.46 0.15 -0.87", "force_constant_eV/Å²": 25.5, "own_wavenumber_cm⁻¹": 498, "quartiles_cm⁻¹": [290, 420, 570]}, {"axis": "0.82 -0.45 0.36", "force_constant_eV/Å²": 11.8, "own_wavenumber_cm⁻¹": 338, "quartiles_cm⁻¹": [100, 260, 410]}]}], "own_wavenumber_of_Si#1_along_its_stiffest_axis": {"by_method_cm⁻¹": {"r²SCAN": 550, "HSE06": 558}, "methods'_range_as_%_of_their_mean": 1.4}, "bonds_by_method_Å": {"mean from Si#1 to N#2, N#3 and N#4": {"r²SCAN": 1.805, "HSE06": 1.801}}, "host_crystal": {"primitive_cell_Å": ["3.1071 0.0000 0.0000", "-1.5536 2.6908 0.0000", "0.0000 0.0000 4.9789"], "supercell_matrices": {"72 sites": [[-3, -1, -1], [3, 1, -1], [0, -3, 1]]}}, "run_times": ["r²SCAN relaxation, force constants and local modes, in VASP, in the small cell (72 atoms): 1,877 s on 16 vCPUs (Intel Xeon).", "HSE06 relaxation and displacements, in VASP, in the small cell (72 atoms): 1,596 s on 16 vCPUs (AMD EPYC).", "PBEsol relaxation and displacements, in VASP, in the small cell (72 atoms): 201 s on 16 vCPUs (Intel Xeon).", "RPBE relaxation and displacements, in VASP, in the small cell (72 atoms): 176 s on 16 vCPUs (Intel Xeon).", "r²SCAN single point at another spin, in VASP, in the small cell (72 atoms): 130 s on 16 vCPUs (AMD EPYC)."]}